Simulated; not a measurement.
{"formula": "FrInPb", "space_group": "P4/nmm", "property": "plasma frequency and Fermi velocity", "method": {"name": "r²SCAN", "program": "The DFT code and BoltzTraP2 26.3.1", "known_error": "In our tests on 28 metals, its plasma frequencies missed the measured ones by 13% in the median and were mostly too high, most of all in the magnets Fe and FeSn, at 1.7 and 2.6 times the measured."}, "notes": ["The sums over the Fermi surface are at 300 K, without spin–orbit coupling. The plasma frequency is Drude's, unscreened. All electrons are taken to have one mean free path λ, which isn't calculated. Correlations that make electrons heavier are left out.", "The remaining notes are on the crystal's structure and ground state.", "Nearly all the compounds of Fr from which the hull is built are copies of like elements' compounds, so a missing competing phase is likelier than usual."], "caution": "Some of these results are doubtful; see the notes after them.", "structure": {"origin_choice": 2, "cell": {"a": 5.091, "c": 9.629}, "sites": [["Fr", "2c", 0.25, 0.25, 0.3409], ["In", "2a", 0.75, 0.25, 0], ["Pb", "2c", 0.25, 0.25, 0.8116]], "relaxed_in": "r²SCAN", "starting_structure": "a guess, made by putting other elements into another crystal's structure, with its cell estimated from like compounds, by learned potentials and a fit to DFT's volumes"}, "values": {"plasma_frequency_eV": 3.04, "rms_fermi_velocity_1e5_m_per_s": 6.88, "resistivity_times_mean_free_path_1e-16_ohm_m2": 40.7, "lowest_plasma_frequency_eV": 0.85, "highest_plasma_frequency_eV": 3.67, "resistivity_times_mean_free_path_along_best_axis_1e-16_ohm_m2": 28.3, "resistivity_times_mean_free_path_along_worst_axis_1e-16_ohm_m2": 325}, "ground_state": {"method": "r²SCAN", "program": "dft", "energy_above_hull_meV_per_atom": 14, "magnetic_order": "none"}, "notes_on_the_results": {"notes": ["The plasma frequency is 3.67 eV in the ab plane and 0.85 along c, with a root mean square of 3.04. On their own k-mesh, these sums have 0.31 states per eV and atom at the Fermi level.", "The resistivity times λ is 28.3 × 10⁻¹⁶ Ω m² in the ab plane and 325 along c, with a harmonic mean of 40.7.", "A check of the slopes at some points suggests that the interpolation makes the plasma frequency about 3% too low.", "The remaining notes are on the crystal's structure and ground state.", "Spin–orbit coupling takes the ground state's density of states at the Fermi level from 0.27 to 0.14 per eV per atom."]}, "run_times": {"this_property": ["r²SCAN single point with band energies, 2 runs (6 atoms, 192 k-points): 16 s (bands at 40 k-points) and 63 s (bands at 90 k-points) on 4 vCPUs.", "r²SCAN single point with band energies, 13 runs (6 atoms, 192 k-points): from 10 s (bands at 320 k-points) to 16 min (bands at 3,276 k-points) on 16 vCPUs, summing to 46 min.", "BoltzTraP2, band interpolation and Boltzmann transport, 5 runs (6 atoms, 4 bands): from 3 s (40 irreducible k-points) to 13 s (1,330 irreducible k-points) on 4 vCPUs (Intel Xeon), summing to 27 s.", "BoltzTraP2, band interpolation and Boltzmann transport, 2 runs (6 atoms, 4 bands): 58 s (3,598 irreducible k-points) and 8.5 min (9,828 irreducible k-points) on 32 vCPUs (AMD EPYC).", "Together these used 17 vCPU-hours."]}}